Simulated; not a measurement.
{"material": "P-1 HfZrO₄(001) [baddeleyite (001)] on R-3m BaTiF₆(10-10)", "family": "junctions of semiconductors and insulators", "design": {"substrate": "BaTiF6", "film": "HfZrO4", "fit": 1}, "method": "One abrupt interface between two stoichiometric slabs in vacuum, at 0 K, with the film strained to the substrate. Indices are on the axes of each space group's standard setting. Each crystal was relaxed beforehand in r²SCAN+rVV10 in VASP. The learned potential PET-MAD ranked its faces and endings, and with D3 chose the arrangement, and but for magnetic metals and some other magnets set the film's thinning and inner displacements and each slab's far face, which DFT holds as they are. r²SCAN+rVV10 in our DFT code (PAW, 480 eV, dipole correction) relaxed up to 6 Å on each side of the interface, and the same atoms of each slab alone, for up to three pairs of endings. The values are those of the pair with the highest work of separation less the cost of its two cuts, which is the potential's less what the bare slabs gain in DFT. Band edges are those of the unstrained bulk crystals in HSE06, plus any spin–orbit shift from r²SCAN in VASP, lined up by the atoms' potentials in each slab's middle, and followed to the interface along any field there.", "check_against_measurements": {"summary": "The valence offsets were compared with published measurements on 103 pairs, whatever face was measured, and the conduction offsets on 40, many of them derived from measured gaps. They were 0.91 and 0.93 eV off (root mean square). Half of the valence offsets were within 0.38 eV, but 19 missed by over 1 eV, and the worst by 3.9 eV. Sorted afterwards, those with a face that is said to be made neutral by a partly filled plane, or with a warning of a field, did no better than predicting no change, and those with a gap of over 6 eV were about 1.2 eV off. The work and the dipole are unchecked. About a fifth of the library was added after this comparison: most of its magnets, ordered alloys and semimetals, every crystal of over 24 atoms, and those with Pr, Nd or a noble gas.", "properties": {"valence offset": {"bar": "missed, with a mean error in a change of 0.92 eV, against a bar of 0.35 and 1.76 for predicting no change", "least_change_taken_as_resolved": "0.95 eV"}, "conduction offset": {"bar": "missed, with a mean error in a change of 0.70 eV, against a bar of 0.35 and 1.42 for predicting no change", "least_change_taken_as_resolved": "0.95 eV"}}}, "warnings": ["HfZrO₄ is a small ordered cell, which stands for a crystal whose mixed atoms are usually disordered. Its gap and band edges may differ from a random one's by a few tenths of an eV.", "Nothing tests how far the two crystals would react in time, or whether this interface could be grown. Other faces, endings or oxygen contents can give very different values."], "caution": "Some of these results are doubtful; see the notes after them.", "substrate": {"formula": "BaTiF6", "space_group": "R-3m", "lattice_lengths_A": [7.346, 7.346, 7.177], "face": "(10-10)", "cells_in_the_ending": 1, "outer_planes_before_relaxing": "F, F₂ at 0.7 Å, BaTi at 1.5 Å, F₃ at 2.2 Å (the cut goes through a plane of F₃, and leaves it partly filled, with F)", "on_the_relaxed_bare_face": "each element's outermost atom lies at a depth of 0.0 Å for F, 1.3 Å for Ti and 1.6 Å for Ba", "hse06_gap_eV": 6.64, "r2scan_rvv10_gap_without_spin_orbit_coupling_eV": 4.98, "spin_orbit_coupling_included": true, "bare_ionisation_energy_eV": 10.59, "bare_electron_affinity_eV": 3.95}, "film": {"formula": "HfZrO4", "space_group": "P-1", "lattice_lengths_A": [5.118, 5.194, 5.295], "face": "(001)", "cells_in_the_ending": 1, "outer_planes_before_relaxing": "O, HfO at 0.8 Å, ZrO at 1.5 Å, O₂ at 2.5 Å (the cut goes through a plane of O₂, and leaves it partly filled, with O)", "on_the_relaxed_bare_face": "each element's outermost atom lies at a depth of 0.0 Å for O, 0.9 Å for Hf and 1.1 Å for Zr", "note": "The lattice lengths are the unstrained crystal's, and the bare levels the strained film's.", "hse06_gap_eV": 5.37, "r2scan_rvv10_gap_without_spin_orbit_coupling_eV": 4.29, "spin_orbit_coupling_included": true, "bare_ionisation_energy_eV": 8.31, "bare_electron_affinity_eV": 2.95}, "fit": "2 cells of HfZrO₄(001) on 1 of BaTiF₆(10-10), with [1-10] along [0001], in 52.7 Å² and 168 atoms; the film is strained by +0.9% and −1.7% in the plane and +0.4% along its normal", "values": {"valence_offset_eV": 2.44, "conduction_offset_eV": 1.17, "work_of_separation_J_per_m2": 1.43, "shortest_distance_across_A": 1.91, "interface_dipole_eV": 0.17, "alignment": "staggered (type II), with the lower conduction edge in BaTiF₆ and the higher valence edge in HfZrO₄"}, "standard_errors": {}, "definitions": {"valence_offset_eV": "The film's valence edge less the substrate's.", "conduction_offset_eV": "The film's conduction edge less the substrate's.", "work_of_separation_J_per_m2": "The energy to part the interface into two relaxed slabs, with the film still strained.", "shortest_distance_across_A": "The shortest distance between an atom of the substrate and one of the film.", "interface_dipole_eV": "How far joining raises the film's levels against the substrate's, from where a common vacuum level puts them."}, "search": ["the learned potential PET-MAD, with D3's dispersion, relaxed 32 placings of 2 pairs of endings, and has a work of separation of 1.47 J/m² for this one", "BaTiF₆ ends, before relaxing and in one cell of its face, in F, F₂ at 0.7 Å, BaTi at 1.5 Å, F₃ at 2.2 Å (the cut goes through a plane of F₃, and leaves it partly filled, with F)", "HfZrO₄ ends, before relaxing and in one cell of its face, in O, HfO at 0.8 Å, ZrO at 1.5 Å, O₂ at 2.5 Å (the cut goes through a plane of O₂, and leaves it partly filled, with O)", "HfZrO₄'s indices are on its ordered cell's axes, and its (001) is the (001) face of its parent baddeleyite"], "other_endings": ["in the same DFT with HfZrO₄ ending in O, ZrO at 0.8 Å, HfO at 1.6 Å, O₂ at 2.5 Å (the cut goes through a plane of O₂, and leaves it partly filled, with O), which ranks 0.09 J/m² behind: valence offset +2.92 eV, conduction offset +1.65 eV, dipole +0.69 eV and work of separation 1.06 J/m², with a bare ionisation energy of 8.36 eV for HfZrO₄ and O–Ti nearest across (its joined cell's furthest atom, of F, moved 2.92 Å; less sure, for a rearranged joined cell and the start of a reaction or of mixing)"], "bonding": "shortest distance across 1.91 Å (O–Ti, the film's atom first); contacts within 1.17 times their covalent radii and 0.7 Å of both atoms' shortest: O–Ti 3.8 per nm² at 1.91–1.95 Å, Hf–F 3.8 per nm² at 2.12 Å, Zr–F 5.7 per nm² at 2.23–2.29 Å", "structure": {"cell_A": [[7.177, 0.0, 0.0], [0.0, 7.346, 0.0], [0.0, 0.0, 53.76]], "symbols": "F F F Ba Ti F F F F F F Ba Ti F F F F F F Ba Ti F F F F F F Ba Ti F F F F F F Ba Ti F F F F F F Ba Ti F F F F F F Ba Ti F F F F F F Ba Ti F F F F F F Ba Ti F F F O O Hf Zr O O O O Zr Hf O O O O Hf Zr O O O O Zr Hf O O O O Hf Zr O O O O Zr Hf O O O O Hf Zr O O O O Zr Hf O O O O Hf Zr O O O O Zr Hf O O O O Hf Zr O O O O Zr Hf O O O O Hf Zr O O O O Zr Hf O O O O Hf Zr O O O O Zr Hf O O", "substrate_atoms": 72, "positions_from_the_learned_potential_A": [[4.72, 0.0, 6.52], [7.17, 1.25, 7.17], [0.01, 6.11, 7.17], [2.39, 0.0, 8.13], [6.0, 0.0, 7.84], [7.14, 3.68, 8.68], [4.88, 6.01, 8.66], [4.88, 1.34, 8.66], [2.31, 4.94, 9.22], [2.31, 2.41, 9.21], [7.06, 0.0, 9.44], [4.8, 3.68, 10.1], [1.18, 3.68, 10.04], [2.44, 0.0, 10.76], [0.13, 2.38, 10.88], [0.13, 4.97, 10.88], [4.7, 1.29, 11.48], [4.7, 6.06, 11.48], [2.38, 3.68, 11.49], [7.16, 0.0, 12.18], [3.59, 7.35, 12.26], [4.85, 3.67, 12.87], [2.46, 6.05, 12.99], [2.46, 1.29, 12.99], [7.11, 4.97, 13.61], [7.11, 2.38, 13.61], [4.72, 7.35, 13.73], [2.39, 3.67, 14.36], [5.98, 3.67, 14.36], [0.07, 7.35, 14.99], [4.85, 2.38, 15.11], [4.85, 4.97, 15.11], [2.33, 1.29, 15.73], [2.33, 6.05, 15.73], [7.11, 3.67, 15.85], [4.78, 7.35, 16.48], [1.2, 7.35, 16.48], [2.46, 3.67, 17.11], [0.07, 6.05, 17.23], [0.07, 1.29, 17.23], [4.72, 4.97, 17.86], [4.72, 2.38, 17.86], [2.33, 7.35, 17.98], [0.0, 3.67, 18.6], [3.59, 3.67, 18.6], [4.85, 7.35, 19.23], [2.46, 2.38, 19.35], [2.46, 4.97, 19.35], [7.11, 1.29, 19.98], [7.11, 6.05, 19.98], [4.72, 3.67, 20.1], [2.43, 7.33, 20.72], [6.0, 0.01, 20.69], [0.02, 3.65, 21.41], [4.93, 6.08, 21.56], [4.92, 1.28, 21.54], [2.33, 4.92, 22.12], [2.18, 2.28, 22.12], [0.08, 0.02, 22.11], [4.73, 3.69, 23.01], [1.17, 3.67, 22.88], [2.42, 7.21, 23.98], [7.11, 2.5, 23.72], [0.07, 5.0, 23.59], [4.57, 1.15, 24.48], [4.76, 6.0, 24.57], [2.32, 3.54, 24.3], [7.02, 0.08, 24.64], [3.54, 7.24, 25.53], [3.06, 5.41, 26.09], [3.39, 1.93, 26.43], [7.1, 5.63, 26.42], [1.64, 4.19, 47.24], [1.82, 0.42, 46.94], [1.63, 2.4, 46.34], [5.31, 2.25, 46.13], [3.4, 2.44, 45.56], [0.02, 1.9, 45.19], [1.5, 3.94, 44.66], [5.33, 3.34, 44.17], [3.35, 3.7, 43.75], [7.15, 3.5, 43.35], [3.2, 1.81, 42.98], [0.32, 1.6, 42.42], [1.84, 3.78, 42.08], [6.19, 3.56, 41.42], [2.12, 1.88, 41.14], [5.96, 1.64, 40.71], [3.99, 2.1, 40.42], [0.67, 1.31, 39.72], [2.04, 3.43, 39.5], [5.9, 2.63, 38.8], [3.93, 3.1, 38.51], [0.59, 2.86, 38.07], [0.12, 4.85, 37.8], [0.9, 0.96, 37.1], [2.41, 3.15, 36.87], [6.78, 2.94, 36.17], [2.72, 1.25, 35.9], [6.56, 1.02, 35.47], [1.0, 5.15, 35.17], [1.26, 0.68, 34.47], [2.64, 2.81, 34.26], [6.49, 2.01, 33.55], [0.94, 6.14, 33.26], [1.19, 2.24, 32.83], [0.71, 4.22, 32.55], [1.47, 0.33, 31.88], [3.0, 2.52, 31.63], [0.18, 2.29, 30.9], [6.94, 4.29, 30.62], [7.1, 0.36, 30.18], [1.61, 4.53, 29.87], [1.82, 0.12, 29.27], [3.27, 2.23, 29.03], [7.0, 1.36, 28.18], [1.63, 5.47, 27.85], [1.75, 1.75, 27.76], [1.32, 3.62, 27.34], [5.42, 3.48, 26.7], [5.23, 0.51, 47.24], [5.41, 4.09, 46.94], [5.21, 6.07, 46.34], [1.72, 5.92, 46.13], [6.98, 6.11, 45.56], [3.6, 5.57, 45.19], [5.09, 0.27, 44.66], [1.74, 7.01, 44.17], [6.94, 0.02, 43.75], [3.56, 7.18, 43.35], [6.79, 5.49, 42.98], [3.91, 5.27, 42.42], [5.43, 0.1, 42.08], [2.6, 7.24, 41.42], [5.71, 5.55, 41.14], [2.37, 5.32, 40.71], [0.41, 5.78, 40.42], [4.26, 4.98, 39.72], [5.63, 7.11, 39.5], [2.31, 6.31, 38.8], [0.34, 6.77, 38.51], [4.18, 6.54, 38.07], [3.71, 1.18, 37.8], [4.48, 4.63, 37.1], [6.0, 6.83, 36.87], [3.19, 6.61, 36.17], [6.31, 4.92, 35.9], [2.97, 4.69, 35.47], [4.59, 1.48, 35.17], [4.85, 4.35, 34.47], [6.23, 6.48, 34.26], [2.9, 5.68, 33.55], [4.52, 2.47, 33.26], [4.77, 5.91, 32.83], [4.3, 0.55, 32.55], [5.08, 4.01, 31.88], [6.58, 6.19, 31.59], [3.72, 5.99, 31.02], [3.31, 0.62, 30.66], [3.57, 4.11, 30.26], [5.14, 0.75, 29.8], [5.44, 3.7, 29.27], [6.84, 5.83, 28.94], [3.57, 5.27, 28.48], [5.09, 1.93, 27.89], [5.37, 5.23, 27.6], [4.86, 7.26, 26.92], [1.89, 0.07, 26.58]], "relaxed_positions_A": [[4.72, 0.0, 6.52], [7.17, 1.25, 7.17], [0.01, 6.11, 7.17], [2.39, 0.0, 8.13], [6.0, 0.0, 7.84], [7.14, 3.68, 8.68], [4.88, 6.01, 8.66], [4.88, 1.34, 8.66], [2.31, 4.94, 9.22], [2.31, 2.41, 9.21], [7.06, 0.0, 9.44], [4.8, 3.68, 10.1], [1.18, 3.68, 10.04], [2.44, 0.0, 10.76], [0.13, 2.38, 10.88], [0.13, 4.97, 10.88], [4.7, 1.29, 11.48], [4.7, 6.06, 11.48], [2.38, 3.68, 11.49], [7.16, 0.0, 12.18], [3.59, 7.35, 12.26], [4.85, 3.67, 12.87], [2.46, 6.05, 12.99], [2.46, 1.29, 12.99], [7.11, 4.97, 13.61], [7.11, 2.38, 13.61], [4.72, 7.35, 13.73], [2.39, 3.67, 14.36], [5.98, 3.67, 14.36], [0.07, 7.35, 14.99], [4.85, 2.38, 15.11], [4.85, 4.97, 15.11], [2.33, 1.29, 15.73], [2.33, 6.05, 15.73], [7.11, 3.67, 15.85], [4.78, 7.35, 16.48], [1.2, 7.35, 16.48], [2.46, 3.67, 17.11], [0.07, 6.05, 17.23], [0.07, 1.29, 17.23], [4.72, 4.97, 17.86], [4.72, 2.38, 17.86], [2.33, 7.35, 17.98], [0.0, 3.67, 18.6], [3.59, 3.67, 18.6], [4.85, 7.35, 19.23], [2.46, 2.38, 19.35], [2.46, 4.97, 19.35], [7.11, 1.29, 19.98], [7.11, 6.05, 19.98], [4.72, 3.67, 20.1], [2.44, 7.33, 20.77], [5.99, 0.0, 20.7], [0.04, 3.67, 21.37], [4.92, 6.07, 21.55], [4.91, 1.28, 21.54], [2.34, 4.94, 22.14], [2.2, 2.31, 22.09], [0.07, 0.02, 22.11], [4.72, 3.68, 23.09], [1.17, 3.68, 22.86], [2.41, 7.27, 23.93], [7.1, 2.49, 23.67], [0.06, 5.0, 23.58], [4.59, 1.17, 24.45], [4.75, 6.02, 24.52], [2.29, 3.51, 24.29], [7.01, 0.08, 24.64], [3.52, 7.25, 25.49], [3.02, 5.42, 26.01], [3.39, 1.92, 26.4], [7.1, 5.62, 26.39], [1.64, 4.19, 47.21], [1.83, 0.42, 46.91], [1.63, 2.4, 46.31], [5.32, 2.25, 46.09], [3.4, 2.44, 45.52], [0.02, 1.9, 45.15], [1.51, 3.94, 44.62], [5.34, 3.34, 44.13], [3.36, 3.7, 43.71], [7.16, 3.5, 43.31], [3.21, 1.82, 42.94], [0.33, 1.6, 42.38], [1.85, 3.78, 42.04], [6.19, 3.56, 41.38], [2.13, 1.88, 41.11], [5.97, 1.64, 40.67], [4.0, 2.1, 40.38], [0.67, 1.31, 39.68], [2.05, 3.43, 39.46], [5.9, 2.64, 38.76], [3.93, 3.1, 38.47], [0.6, 2.86, 38.03], [0.12, 4.85, 37.76], [0.9, 0.96, 37.07], [2.42, 3.15, 36.83], [6.79, 2.94, 36.14], [2.73, 1.25, 35.86], [6.57, 1.02, 35.43], [1.01, 5.15, 35.14], [1.27, 0.68, 34.44], [2.65, 2.81, 34.22], [6.5, 2.01, 33.52], [0.94, 6.14, 33.23], [1.19, 2.24, 32.79], [0.72, 4.22, 32.52], [1.48, 0.33, 31.83], [3.01, 2.53, 31.59], [0.19, 2.29, 30.84], [6.95, 4.29, 30.59], [7.11, 0.36, 30.15], [1.62, 4.55, 29.85], [1.83, 0.12, 29.22], [3.27, 2.24, 28.99], [7.0, 1.34, 28.13], [1.63, 5.48, 27.83], [1.75, 1.75, 27.73], [1.31, 3.62, 27.32], [5.41, 3.48, 26.66], [5.23, 0.51, 47.21], [5.42, 4.09, 46.91], [5.22, 6.07, 46.31], [1.73, 5.92, 46.09], [6.99, 6.11, 45.52], [3.61, 5.57, 45.15], [5.1, 0.27, 44.62], [1.75, 7.01, 44.13], [6.94, 0.02, 43.71], [3.57, 7.18, 43.31], [6.8, 5.49, 42.94], [3.91, 5.27, 42.38], [5.44, 0.1, 42.04], [2.6, 7.24, 41.38], [5.72, 5.55, 41.11], [2.38, 5.32, 40.67], [0.41, 5.78, 40.38], [4.26, 4.98, 39.68], [5.64, 7.11, 39.46], [2.31, 6.31, 38.76], [0.35, 6.77, 38.47], [4.18, 6.54, 38.03], [3.71, 1.18, 37.76], [4.49, 4.63, 37.07], [6.01, 6.83, 36.83], [3.2, 6.61, 36.14], [6.32, 4.92, 35.86], [2.98, 4.69, 35.43], [4.6, 1.48, 35.14], [4.86, 4.35, 34.44], [6.23, 6.48, 34.22], [2.91, 5.68, 33.52], [4.53, 2.47, 33.23], [4.78, 5.91, 32.79], [4.31, 0.55, 32.52], [5.1, 4.01, 31.83], [6.59, 6.2, 31.56], [3.74, 5.99, 30.96], [3.32, 0.62, 30.62], [3.58, 4.1, 30.22], [5.15, 0.76, 29.77], [5.46, 3.7, 29.22], [6.85, 5.83, 28.91], [3.58, 5.25, 28.42], [5.1, 1.92, 27.86], [5.39, 5.21, 27.58], [4.85, 7.25, 26.87], [1.88, 0.08, 26.53]], "largest_force_eV_per_A": 0.039}, "notes_on_the_results": {"warnings": ["BaTiF₆'s bare levels, and so the dipole, are those of its partly filled plane, and may be far from a real surface's. So may the line-up, where the crystals hardly bond.", "HfZrO₄'s bare levels, and so the dipole, are those of its partly filled plane, and may be far from a real surface's. So may the line-up, where the crystals hardly bond.", "The joined cell has rearranged, moving an atom of F in BaTiF₆ by 2.9 Å, and another search could end elsewhere.", "The crystals have begun to react or mix, and the values include that. These atoms have lost at least half of their shortest bonds to their own crystal, and are bonded to the other: 1 F of BaTiF₆ (from Ti to Hf)."]}, "run_times": ["structure search with the learned potential PET-MAD and D3 (168 atoms): 524 s on 16 vCPUs (AMD EPYC).", "r²SCAN+rVV10 potentials and edges of a bulk crystal in our DFT code, 2 runs (8 to 12 atoms): 5 to 6 s each on 16 vCPUs (AMD EPYC).", "HSE06 band edges of a bulk crystal in our DFT code, 2 runs (8 to 12 atoms): 7 to 9 s each on 16 vCPUs (AMD EPYC).", "r²SCAN+rVV10 relaxation of a slab in our DFT code, 5 runs (72 to 168 atoms): 37 to 688 s each on 16 vCPUs (AMD EPYC, Intel Xeon).", "r²SCAN+rVV10 single point of a slab in our DFT code, 5 runs (72 to 168 atoms): 60 to 628 s each on 16 vCPUs (AMD EPYC, Intel Xeon)."]}